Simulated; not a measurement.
{"property": "energy of slip along a plane", "host": "Re", "host_structure": "hcp", "slip": "slip by 1/3[2 -1 -1 0] on (0 0 0 1)", "series": ["The slip by 1/3[2 -1 -1 0] on (0 0 0 1) in hcp crystals", "Slip in hcp Re"], "definition": "It's the generalised stacking-fault energy: the excess over the perfect crystal, for each unit of area, as the crystal above a plane slips on that below. Its highest value is the unstable fault energy, and isn't a dislocation's Peierls barrier. On the straight path the atoms and the cell relax only along the normal. Its second half mirrors its first. On the free path they also relax sideways, at right angles to the vector. No atom relaxes along the vector, and the plane keeps its smallest cell, so a lower route may exist.", "method": "r²SCAN, with plane waves and PAW, in a leaning periodic cell of 10 atoms with no vacuum, and one slip plane in its 22 Å. The learned potential PET-MAD mapped 121 shifts, up to 1.0 Å to either side of the straight path. Its lowest route gave the free path's starts. The plane waves faded out smoothly about a cutoff of 420 eV, with Gaussian smearing of 0.2 eV, and energies are taken to zero width. It was relaxed on 17×17×2 (generalised) k-points, and its energy is on 31×31×4 (generalised). The DFT code's search for lower electronic states ran on each final structure, and included magnetic ones. PBEsol, RPBE and LDA repeated the highest points as single points on r²SCAN's structures, at 330, 330 and 330 eV. The structures were scaled by 0.997 for PBEsol, 1.009 for RPBE and 0.992 for LDA, which brings the pure host to that functional's own volume. There is no spin–orbit coupling, and no vibration or temperature. Neighbours are listed out to 3.34 Å, or to 1.22 times the nearest one's distance if that is more.", "known_errors": "The energy of slip hasn't been checked against measurements. Cells half as long again moved six curves' tops by 0.3% on average. A search on a wider grid, with about four times the points, found no lower unbroken path for any of 20 curves drawn at random.", "geometry_r2SCAN": {"vector_in_the_printed_cells_ang": [-1.379, 2.389, 0.0], "its_length_ang": 2.759, "gap_between_the_atomic_planes_ang": 2.23}, "straight_path": {"highest_energy_mJ_per_m2": {"r2SCAN": 1575, "PBEsol": 1621, "RPBE": 1481, "LDA": 1630}, "agreement": "The methods agree on the sign. They span 149, or 9% of their mean size.", "its_share_of_the_vector": 0.5, "steepest_slope_r2SCAN_GPa": 17.48, "curve_r2SCAN": {"share_of_the_vector": [0.1, 0.2, 0.3, 0.4, 0.5], "energy_mJ_per_m2": [183, 588, 1062, 1434, 1575], "restoring_stress_GPa": [12.01, 17.06, 16.26, 9.53, 0.0], "expansion_along_the_normal_ang": [0.02, 0.05, 0.09, 0.12, 0.13], "shortest_distance_across_the_plane_ang": ["Re–Re 2.66", "Re–Re 2.61", "Re–Re 2.58", "Re–Re 2.56", "Re–Re 2.55"]}, "at_the_highest_point_r2SCAN": {"on_the_coarser_mesh_mJ_per_m2": 1568, "nearest_inequivalent_atoms": [{"element": "Re", "height_ang": -3.39, "neighbours_ang": "3 Re at 2.698, 6 Re at 2.759, 3 Re at 2.775", "bader_charge_e": 0.02}, {"element": "Re", "height_ang": -1.21, "neighbours_ang": "1 Re at 2.552, 3 Re at 2.698, 6 Re at 2.759, 2 Re at 3.212", "bader_charge_e": -0.02}], "cell_ang": [[2.759, 0.0, 0.0], [1.379, 2.389, 0.0], [-0.69, 1.195, 22.437]], "atoms_ang": ["Re 1.379 0.796 1.150", "Re 2.759 1.593 3.344", "Re 1.379 0.796 5.616", "Re 2.759 1.593 7.793", "Re 0.690 1.991 10.218", "Re 2.069 2.787 12.396", "Re 0.690 1.991 14.668", "Re 2.069 2.787 16.862", "Re 0.690 1.991 19.126", "Re 2.069 2.787 21.323"]}}, "free_path": {"highest_energy_mJ_per_m2": {"r2SCAN": 657, "PBEsol": 732, "RPBE": 653, "LDA": 753}, "agreement": "The methods agree on the sign. They span 100, or 14% of their mean size.", "its_share_of_the_vector": 0.3, "curve_r2SCAN": {"share_of_the_vector": [0.1, 0.2, 0.3, 0.4, 0.5, 0.6, 0.7, 0.8, 0.9], "energy_mJ_per_m2": [181, 518, 657, 422, 201, 422, 657, 518, 181], "restoring_stress_GPa": [11.56, 10.88, -2.53, -12.48, 0.0, 12.48, 2.53, -10.88, -11.56], "expansion_along_the_normal_ang": [0.01, 0.03, 0.04, 0.02, 0.01, 0.02, 0.04, 0.03, 0.01], "move_to_the_side_ang": [-0.03, -0.19, -0.5, -0.75, -0.79, -0.75, -0.5, -0.19, -0.03], "shortest_distance_across_the_plane_ang": ["Re–Re 2.67", "Re–Re 2.67", "Re–Re 2.71", "Re–Re 2.66", "Re–Re 2.73", "Re–Re 2.66", "Re–Re 2.71", "Re–Re 2.67", "Re–Re 2.67"]}, "at_the_highest_point_r2SCAN": {"on_the_coarser_mesh_mJ_per_m2": 658, "nearest_inequivalent_atoms": [{"element": "Re", "height_ang": -3.33, "neighbours_ang": "2 Re at 2.685, 1 Re at 2.691, 6 Re at 2.759, 2 Re at 2.785, 1 Re at 2.790", "bader_charge_e": 0.02}, {"element": "Re", "height_ang": -1.17, "neighbours_ang": "2 Re at 2.685, 1 Re at 2.691, 1 Re at 2.710, 1 Re at 2.732, 6 Re at 2.759, 1 Re at 3.223", "bader_charge_e": -0.02}], "cell_ang": [[2.759, 0.0, 0.0], [1.379, 2.389, 0.0], [0.023, 0.969, 22.348]], "atoms_ang": ["Re 1.308 0.755 1.110", "Re 2.687 1.551 3.293", "Re 1.303 0.752 5.579", "Re 2.688 1.552 7.743", "Re 1.331 1.724 10.082", "Re 2.716 2.523 12.246", "Re 1.331 1.724 14.532", "Re 2.710 2.520 16.715", "Re 1.330 1.724 18.993", "Re 2.711 2.521 21.179"]}}, "perfect_crystal_r2SCAN": {"space_group": "P6_3/mmc (194)", "unstrained_cell_to_which_the_indices_refer": {"a_ang": 2.759, "b_ang": 2.759, "c_ang": 4.461, "alpha": 90.0, "beta": 90.0, "gamma": 120.0}, "bulk_modulus_at_fixed_shape_and_sites_GPa": 387, "atoms": [{"element": "Re", "neighbours_ang": "6 Re at 2.741, 6 Re at 2.759", "bader_charge_e": 0.0}]}, "run_times": ["r²SCAN relaxation of the perfect crystal, in the DFT code (2 atoms): 23 s on 8 vCPUs (AMD EPYC).", "a search of paths of slip on the learned potential PET-MAD (6 atoms): 25 s on 16 vCPUs (AMD EPYC).", "r²SCAN single points of the perfect crystal, in the DFT code (10 atoms): 316 s on 8 vCPUs (Intel Xeon).", "r²SCAN relaxations and single points along a slip, in the DFT code, 2 runs (10 atoms): 318 to 2,707 s each on 16 vCPUs (AMD EPYC, Intel Xeon).", "r²SCAN relaxations and single points along a slip, in the DFT code, in which at least one calculation stopped for want of memory (10 atoms): 3,110 s on 16 vCPUs (AMD EPYC).", "PBEsol search for the perfect crystal's volume, in the DFT code (2 atoms): 11 s on 8 vCPUs (AMD EPYC).", "PBEsol single points on r²SCAN's structures, in the DFT code (10 atoms): 274 s on 16 vCPUs (Intel Xeon 6975P-C).", "RPBE search for the perfect crystal's volume, in the DFT code (2 atoms): 14 s on 8 vCPUs (AMD EPYC).", "RPBE single points on r²SCAN's structures, in the DFT code (10 atoms): 284 s on 16 vCPUs (Intel Xeon 6975P-C).", "LDA search for the perfect crystal's volume, in the DFT code (2 atoms): 24 s on 8 vCPUs (Intel Xeon).", "LDA single points on r²SCAN's structures, in the DFT code (10 atoms): 248 s on 16 vCPUs (AMD EPYC)."]}